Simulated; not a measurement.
{"series": "Ta at the Σ9 (114)[1-10] symmetric tilt boundary of fcc metals", "what_changes": "the host", "about": "These values are gathered from the members' own records, and the series may have further members that aren't given here. A pair of members is compared in the methods that have both. The methods disagree on it if two put it in opposite orders, each by more than any stated margin, and it's otherwise too close to tell if one is within that margin. Signs are counted likewise. A percentage is null where the mean size is within the margin. Agreement between methods doesn't show that they're right.", "quantities": [{"quantity": "segregation energy, in eV: the guest's lowest form at the boundary less its lowest in the bulk, so negative where it's bound", "methods_and_checks": ["r²SCAN relaxations, from a learned potential's search, with the other methods as single points on those structures, scaled to their own lattices. They're at 0 K, with one guest in a small periodic cell. In our tests on 14 cases in metals, twice the area moved the lowest segregation energy by 0.04 eV on average (6% of the mean size, and at most 0.20 eV), and the change in the work of separation by 0.05 eV on average (5% of the mean size, and at most 0.39 eV). Harder searches on other potentials found a form over 0.05 eV lower, in the bulk or at the boundary, in none of 40 random cases, and on the faces in 1 of 40. This sort missed its lab check, of segregation energies in metals. Differences between guests' enthalpies in one metal were off by 0.43 eV, or 139% of their measured size. The median of three of our higher-energy boundaries stood for a polycrystal. Ours is the lowest site's energy at 0 K, while a measurement is made hot, and averages over many sites."], "members": [{"member": "Cu", "r²SCAN": -0.6, "PBEsol": -0.6, "RPBE": -0.45}, {"member": "Rh", "r²SCAN": -0.41, "PBEsol": -0.48, "RPBE": -0.36}, {"member": "Ir", "r²SCAN": -0.58, "PBEsol": -0.67, "RPBE": -0.56}], "agreement": {"margin": 0.05, "all methods": {"on_each_member's_sign": {"agree": 3, "disagree": 0}, "on_each_pair's_order": {"agree": 2, "disagree": 0, "too_close_to_tell": 1}}, "PBEsol against r²SCAN": {"on_each_member's_sign": {"agree": 3, "disagree": 0}, "on_each_pair's_order": {"agree": 2, "disagree": 0, "too_close_to_tell": 1}, "mean_difference": -0.0533, "mean_absolute_difference_as_percent_of_the_mean_size": 10.1, "mean_absolute_difference_in_changes_between_members_as_percent_of_their_mean_size": 47.4}, "RPBE against r²SCAN": {"on_each_member's_sign": {"agree": 3, "disagree": 0}, "on_each_pair's_order": {"agree": 2, "disagree": 0, "too_close_to_tell": 1}, "mean_difference": 0.0733, "mean_absolute_difference_as_percent_of_the_mean_size": 13.8, "mean_absolute_difference_in_changes_between_members_as_percent_of_their_mean_size": 68.4}}}, {"quantity": "change in the ideal work of separation, in eV for each guest, when the boundary is parted into two free faces, with the guest in its lowest form on or just under either face", "methods_and_checks": ["r²SCAN relaxations, from a learned potential's search, with the other methods as single points on those structures, scaled to their own lattices. They're at 0 K, with one guest in a small periodic cell. In our tests on 14 cases in metals, twice the area moved the lowest segregation energy by 0.04 eV on average (6% of the mean size, and at most 0.20 eV), and the change in the work of separation by 0.05 eV on average (5% of the mean size, and at most 0.39 eV). Harder searches on other potentials found a form over 0.05 eV lower, in the bulk or at the boundary, in none of 40 random cases, and on the faces in 1 of 40. This sort passed its lab check, of the sign of a guest's effect on cohesion in metals. Most of those measurements are loose, and the size of the change is unchecked."], "members": [{"member": "Cu", "r²SCAN": 0.39, "PBEsol": 0.4, "RPBE": 0.32}, {"member": "Rh", "note": "In r²SCAN, on the faces, the cell without the guest is magnetic, which may be an artefact. So its faces are metastable, and the value of a guest that disturbs them is unsure by up to about 0.5 eV.", "r²SCAN": -0.19, "PBEsol": -0.12, "RPBE": -0.2}, {"member": "Ir", "note": "The parted cell's thin grains or its second boundary changed as it relaxed. ", "r²SCAN": 0.08, "PBEsol": 0.22, "RPBE": 0.1}], "agreement": {"margin": 0.05, "all methods": {"on_each_member's_sign": {"agree": 3, "disagree": 0}, "on_each_pair's_order": {"agree": 3, "disagree": 0}}, "PBEsol against r²SCAN": {"on_each_member's_sign": {"agree": 3, "disagree": 0}, "on_each_pair's_order": {"agree": 3, "disagree": 0}, "mean_difference": 0.0733, "mean_absolute_difference_as_percent_of_the_mean_size": 33.3, "mean_absolute_difference_in_changes_between_members_as_percent_of_their_mean_size": 22.4}, "RPBE against r²SCAN": {"on_each_member's_sign": {"agree": 3, "disagree": 0}, "on_each_pair's_order": {"agree": 3, "disagree": 0}, "mean_difference": -0.02, "mean_absolute_difference_as_percent_of_the_mean_size": 15.2, "mean_absolute_difference_in_changes_between_members_as_percent_of_their_mean_size": 15.5}}}]}